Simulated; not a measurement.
{"material": "Cmcm BaPd(010) on Pnma SrCaGe(001)", "family": "metals on semiconductors and insulators", "design": {"substrate": "SrCaGe", "film": "BaPd", "fit": 1}, "method": "One abrupt interface between two stoichiometric slabs in vacuum, at 0 K, with the film strained to the substrate. Indices are on the axes of each space group's standard setting. Each crystal was relaxed beforehand in r²SCAN+rVV10 in VASP. The learned potential PET-MAD ranked its faces and endings, and with D3 chose the arrangement, and but for magnetic metals and some other magnets set the film's thinning and inner displacements and each slab's far face, which DFT holds as they are. r²SCAN+rVV10 in our DFT code (PAW, 480 eV, dipole correction) relaxed up to 6 Å on each side of the interface, and the same atoms of each slab alone, for up to three pairs of endings. The values are those of the pair with the highest work of separation less the cost of its two cuts, which is the potential's less what the bare slabs gain in DFT. Band edges are those of the unstrained bulk crystals in HSE06, plus any spin–orbit shift from r²SCAN in VASP, lined up by the atoms' potentials in each slab's middle, and followed to the interface along any field there.", "check_against_measurements": {"summary": "The barriers were compared with published measurements on 249 pairs, whatever face was measured and with a pair's two barriers related by its measured gap, and were 0.45 eV off for electrons and 0.53 for holes (root mean square), with the largest misses on wide gaps. Their differences between two substrates under one metal beat predicting none, though for electrons only narrowly without the gaps of over 5 eV, but those between two metals on one substrate didn't: they were 0.44 eV off against 0.38, though 70% of those measured at 0.2 eV or more had the right sign. The works were compared with those of 62 pairs, mostly from liquid drops on ceramics or glass and then raised by 28% (the median by which the solid metals' calculated surface energies exceed their liquids' measured surface tensions), and were 0.76 J/m² too high on average, most of all on nitrides, SiC and diamond, and their differences were worse than predicting none (1.04 against 0.54 J/m²). The dipole is unchecked. Where two metals' barriers were calculated to differ by 0.65 eV or more, the measured difference was typically a third of that, so a ranking of metals is the calculation's, and may not hold in real contacts. The 25 electron barriers that were calculated at 0.6 eV or less, with 1.5 eV or more for holes, were 0.5 eV too low on average. About a fifth of the library was added after this comparison: most of its magnets, ordered alloys and semimetals, every crystal of over 24 atoms, and those with Pr, Nd or a noble gas. Eleven electron barriers with those metals, seven of them Cr's, were then 0.77 eV off, or 0.43 without Cr on BN, which was 2.2 eV too low. Three more were stopped unfinished.", "properties": {"electron barrier": {"bar": "missed, with an error in a change of substrate of 0.63 eV, against a bar of 0.40 and 1.31 for predicting no change", "least_change_taken_as_resolved": "0.65 eV"}, "hole barrier": {"bar": "missed, with an error in a change of substrate of 0.80 eV, against a bar of 0.40 and 1.71 for predicting no change", "least_change_taken_as_resolved": "0.8 eV"}}, "failed": {"a barrier's change between two metals on one substrate": "an error of 0.44 eV, against a bar of 0.40 and 0.38 for predicting no change", "work of separation": "an error in a change of 1.04 J/m², against a bar of 0.45 and 0.54 for predicting no change"}}, "known_limit": "Against measurements of liquid metals on crystals with a gap, this method's works of separation did worse than predicting no change. They are those of ideal, clean faces, and can be many times the measured ones, above all on diamond, SiC and nitrides.", "warnings": ["Nothing tests how far the two crystals would react in time, or whether this interface could be grown. Other faces, endings or oxygen contents can give very different values."], "substrate": {"formula": "SrCaGe", "space_group": "Pnma", "lattice_lengths_A": [8.089, 4.923, 9.116], "face": "(001)", "cells_in_the_ending": 1, "outer_planes_before_relaxing": "Sr, CaGe at 0.8 Å, CaGe at 2.5 Å", "on_the_relaxed_bare_face": "each element's outermost atom lies at a depth of 0.0 Å for Sr, 0.8 Å for Ca and 0.8 Å for Ge", "hse06_gap_eV": 0.86, "r2scan_rvv10_gap_without_spin_orbit_coupling_eV": 0.73, "spin_orbit_coupling_included": true, "bare_ionisation_energy_eV": 2.68, "bare_electron_affinity_eV": 1.82}, "film": {"formula": "BaPd", "space_group": "Cmcm", "lattice_lengths_A": [4.395, 11.812, 4.611], "face": "(010)", "cells_in_the_ending": 1, "outer_planes_before_relaxing": "Ba, Pd at 0.8 Å, Pd at 2.5 Å", "on_the_relaxed_bare_face": "each element's outermost atom lies at a depth of 0.0 Å for Ba and 1.0 Å for Pd", "note": "The lattice lengths are the unstrained crystal's, and the bare levels the strained film's.", "bare_work_function_eV": 2.11}, "fit": "4 cells of BaPd(010) on 2 of SrCaGe(001), with [20-1] along [1-10], in 79.6 Å² and 92 atoms; the film is strained by +3.3% and −4.9% in the plane and +0.8% along its normal", "values": {"electron_barrier_eV": 0.46, "hole_barrier_eV": 0.4, "work_of_separation_J_per_m2": 0.74, "shortest_distance_across_A": 3.2, "interface_dipole_eV": -0.17}, "standard_errors": {}, "definitions": {"electron_barrier_eV": "The substrate's conduction edge less the Fermi level.", "hole_barrier_eV": "The Fermi level less the substrate's valence edge.", "work_of_separation_J_per_m2": "The energy to part the interface into two relaxed slabs, with the film still strained.", "shortest_distance_across_A": "The shortest distance between an atom of the substrate and one of the film.", "interface_dipole_eV": "How far joining raises the film's levels against the substrate's, from where a common vacuum level puts them."}, "search": ["the learned potential PET-MAD, with D3's dispersion, relaxed 32 placings, and has a work of separation of 0.81 J/m² for this one", "SrCaGe ends, before relaxing and in one cell of its face, in Sr, CaGe at 0.8 Å, CaGe at 2.5 Å", "BaPd ends, before relaxing and in one cell of its face, in Ba, Pd at 0.8 Å, Pd at 2.5 Å"], "other_endings": [], "bonding": "shortest distance across 3.20 Å (Pd–Sr, the film's atom first); contacts within 1.17 times their covalent radii and 0.7 Å of both atoms' shortest: Pd–Sr 2.5 per nm² at 3.20 Å, Pd–Ca 1.3 per nm² at 3.33 Å, Ba–Ge 3.8 per nm² at 3.34–3.85 Å, Ba–Sr 5.0 per nm² at 3.60–3.74 Å, Ba–Ca 3.8 per nm² at 3.85–4.45 Å", "structure": {"cell_A": [[4.923, 8.089, 0.0], [-4.923, 8.089, 0.0], [0.0, 0.0, 46.08]], "symbols": "Sr Ge Ca Ca Ge Sr Sr Ge Ca Ca Ge Sr Sr Ge Ca Ca Ge Sr Sr Ge Ca Ca Ge Sr Sr Ge Ca Ca Ge Sr Sr Ge Ca Ca Ge Sr Sr Ge Ca Ca Ge Sr Sr Ge Ca Ca Ge Sr Sr Ge Ca Ca Ge Sr Sr Ge Ca Ca Ge Sr Ba Pd Pd Ba Ba Pd Pd Ba Ba Pd Pd Ba Ba Pd Pd Ba Ba Pd Pd Ba Ba Pd Pd Ba Ba Pd Pd Ba Ba Pd Pd Ba", "substrate_atoms": 60, "positions_from_the_learned_potential_A": [[-1.23, 11.81, 6.63], [-3.69, 10.06, 7.47], [1.23, 7.1, 7.45], [-1.23, 9.22, 8.94], [3.69, 6.14, 9.07], [1.23, 3.94, 9.87], [1.23, 7.97, 11.14], [-1.23, 10.25, 11.83], [-1.23, 13.33, 12.12], [1.23, 2.85, 13.47], [1.23, 5.93, 13.76], [-1.23, 8.26, 14.42], [-1.23, 12.31, 15.72], [-3.69, 9.98, 16.38], [1.23, 6.89, 16.67], [-1.23, 9.28, 18.03], [3.69, 6.2, 18.32], [1.23, 3.87, 18.98], [1.23, 7.91, 20.28], [-1.23, 10.25, 20.94], [-1.23, 13.33, 21.23], [1.23, 2.85, 22.58], [1.23, 5.93, 22.87], [-1.24, 8.24, 23.65], [-1.24, 12.25, 24.89], [-3.7, 10.04, 25.58], [1.27, 6.98, 25.75], [-1.34, 9.19, 27.43], [3.7, 6.13, 27.47], [1.03, 4.35, 28.0], [-1.23, 3.72, 6.63], [1.23, 10.06, 7.47], [-3.7, 7.1, 7.45], [3.69, 9.22, 8.94], [-1.24, 6.14, 9.07], [1.23, 12.03, 9.87], [-3.69, 7.97, 11.14], [-1.23, 2.16, 11.83], [-1.23, 5.24, 12.12], [1.23, 10.94, 13.47], [1.23, 14.02, 13.76], [3.69, 8.26, 14.42], [-1.23, 4.22, 15.72], [1.23, 9.98, 16.38], [-3.69, 6.89, 16.67], [3.69, 9.28, 18.03], [-1.23, 6.2, 18.32], [1.23, 11.96, 18.98], [-3.69, 7.91, 20.28], [-1.23, 2.16, 20.94], [-1.23, 5.24, 21.23], [1.23, 10.94, 22.58], [1.23, 14.02, 22.87], [3.7, 8.21, 23.48], [-1.21, 4.22, 24.72], [1.21, 9.97, 25.52], [-3.74, 6.95, 25.83], [3.71, 9.16, 27.02], [-1.23, 6.23, 27.09], [1.45, 12.03, 27.86], [-0.34, 15.18, 39.45], [-2.18, 6.07, 38.47], [-3.41, 8.1, 36.96], [0.89, 13.15, 36.11], [-3.24, 8.13, 33.65], [1.05, 13.06, 32.71], [-0.31, 15.19, 31.71], [-1.01, 12.41, 30.41], [2.12, 11.13, 39.45], [0.28, 2.03, 38.47], [-0.95, 4.05, 36.96], [3.35, 9.11, 36.11], [-0.99, 4.02, 33.45], [3.2, 9.17, 32.72], [2.17, 11.15, 30.82], [1.56, 7.97, 30.03], [-1.57, 9.11, 39.45], [1.51, 8.1, 38.47], [0.28, 10.12, 36.96], [-0.34, 7.08, 36.11], [0.29, 10.14, 33.38], [-0.3, 7.17, 32.64], [-1.45, 9.29, 30.76], [-2.15, 6.3, 30.26], [0.89, 5.06, 39.45], [-0.95, 12.14, 38.47], [2.74, 6.08, 36.96], [-2.8, 11.13, 36.11], [2.6, 6.05, 33.65], [-2.79, 11.07, 32.71], [0.84, 4.99, 31.16], [0.33, 1.74, 30.44]], "relaxed_positions_A": [[-1.23, 11.81, 6.63], [-3.69, 10.06, 7.47], [1.23, 7.1, 7.45], [-1.23, 9.22, 8.94], [3.69, 6.14, 9.07], [1.23, 3.94, 9.87], [1.23, 7.97, 11.14], [-1.23, 10.25, 11.83], [-1.23, 13.33, 12.12], [1.23, 2.85, 13.47], [1.23, 5.93, 13.76], [-1.23, 8.26, 14.42], [-1.23, 12.31, 15.72], [-3.69, 9.98, 16.38], [1.23, 6.89, 16.67], [-1.23, 9.28, 18.03], [3.69, 6.2, 18.32], [1.23, 3.87, 18.98], [1.23, 7.91, 20.28], [-1.23, 10.25, 20.94], [-1.23, 13.33, 21.23], [1.23, 2.85, 22.58], [1.23, 5.93, 22.87], [-1.24, 8.24, 23.63], [-1.25, 12.26, 24.89], [-3.72, 10.06, 25.6], [1.26, 6.98, 25.74], [-1.33, 9.18, 27.44], [3.7, 6.14, 27.45], [1.02, 4.37, 28.01], [-1.23, 3.72, 6.63], [1.23, 10.06, 7.47], [-3.7, 7.1, 7.45], [3.69, 9.22, 8.94], [-1.24, 6.14, 9.07], [1.23, 12.03, 9.87], [-3.69, 7.97, 11.14], [-1.23, 2.16, 11.83], [-1.23, 5.24, 12.12], [1.23, 10.94, 13.47], [1.23, 14.02, 13.76], [3.69, 8.26, 14.42], [-1.23, 4.22, 15.72], [1.23, 9.98, 16.38], [-3.69, 6.89, 16.67], [3.69, 9.28, 18.03], [-1.23, 6.2, 18.32], [1.23, 11.96, 18.98], [-3.69, 7.91, 20.28], [-1.23, 2.16, 20.94], [-1.23, 5.24, 21.23], [1.23, 10.94, 22.58], [1.23, 14.02, 22.87], [3.69, 8.22, 23.46], [-1.2, 4.23, 24.7], [1.2, 9.97, 25.5], [-3.75, 6.99, 25.81], [3.67, 9.16, 27.02], [-1.24, 6.24, 27.06], [1.45, 12.06, 27.82], [-0.32, 15.16, 39.49], [-2.16, 6.06, 38.52], [-3.39, 8.09, 37.01], [0.91, 13.14, 36.16], [-3.23, 8.1, 33.71], [1.06, 13.04, 32.71], [-0.3, 15.18, 31.73], [-1.02, 12.45, 30.4], [2.14, 11.12, 39.49], [0.3, 2.02, 38.52], [-0.93, 4.04, 37.01], [3.37, 9.09, 36.16], [-0.95, 4.02, 33.5], [3.22, 9.17, 32.75], [2.18, 11.15, 30.8], [1.56, 7.96, 30.07], [-1.55, 9.1, 39.49], [1.53, 8.08, 38.52], [0.3, 10.11, 37.01], [-0.32, 7.07, 36.16], [0.28, 10.12, 33.4], [-0.27, 7.12, 32.68], [-1.42, 9.29, 30.76], [-2.12, 6.27, 30.28], [0.91, 5.05, 39.49], [-0.93, 12.13, 38.52], [2.76, 6.06, 37.01], [-2.78, 11.12, 36.16], [2.63, 6.05, 33.7], [-2.79, 11.07, 32.75], [0.85, 4.95, 31.15], [0.36, 1.71, 30.45]], "largest_force_eV_per_A": 0.03}, "run_times": ["structure search with the learned potential PET-MAD and D3 (92 atoms): 144 s on 16 vCPUs (AMD EPYC).", "r²SCAN+rVV10 potentials and edges of a bulk crystal in our DFT code (12 atoms): 16 s on 16 vCPUs (AMD EPYC).", "HSE06 band edges of a bulk crystal in our DFT code (12 atoms): 9 s on 16 vCPUs (AMD EPYC).", "r²SCAN+rVV10 relaxation of a slab in our DFT code, 2 runs (32 to 92 atoms): 106 to 791 s each on 16 vCPUs (Intel Xeon).", "r²SCAN+rVV10 single point of a slab in our DFT code, 2 runs (32 to 92 atoms): 185 to 1,949 s each on 16 vCPUs (Intel Xeon).", "r²SCAN+rVV10 relaxation of a slab in our DFT code (60 atoms): 43 s on 16 vCPUs (Intel Xeon).", "r²SCAN+rVV10 single point of a slab in our DFT code (60 atoms): 92 s on 16 vCPUs (Intel Xeon)."]}